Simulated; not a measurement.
{"formula": "Hf3NiAl2N", "space_group": "Fd-3m", "property": "orbital make-up of the electronic states", "method": {"name": "r²SCAN, with Löwdin's projections of the states", "program": "our DFT code", "known_error": "In our tests on 61 crystals, our DFT code and VASP agreed within 0.05 eV on a centre and 1 point on a share nine times in ten, but another choice of orbitals often changes a share by 10 to 60% of itself, and typically moves a centre by 0.1 eV, or by 0.3 for an early metal's d and 0.7 for a metal's p."}, "notes": ["Our DFT code projects the states on free atoms' orbitals, made orthogonal by Löwdin's method, and our own script averages over energy, so counts and shares are approximate.", "A shell's centre is the mean energy of the middle 80% of its filled states, over all its element's atoms, and its marks are the means around their 10% and 90% points. Its count includes its share of the bonds, so a formally empty shell has one too.", "What a shell has below the lowest energy that is counted, as in the 2s bands of N, O and F, is left out, so its count can be short.", "Energies are from the Fermi level, and states are counted down to −12 eV. A shell may have gaps between its marks, so its centre is a mean and needn't be a level. Weight in a distant band can pull a mark far out, and the centre too.", "Densities of states are of both spins, and are converged to about 5%, except beside narrow peaks and in dips. Those at the Fermi level are averaged over about 0.1 eV, so beside a steep edge they take in its tail.", "The rest of the states lies in shells that aren't named, such as most elements' outer s, or in no orbital, as between the atoms. Most metals' empty p shells aren't projected on, so their neighbours' counts and shares take in part of that weight.", "These states are calculated without spin–orbit coupling, which would split Hf 5d."], "structure": {"origin_choice": 2, "cell": {"a": 11.874}, "sites": [["Hf", "48f", 0.4356, 0.125, 0.125], ["Ni", "16c", 0, 0, 0], ["Al", "32e", 0.2049, 0.2049, 0.2049], ["N", "16d", 0.5, 0.5, 0.5]], "relaxed_in": "r²SCAN", "starting_structure": "a guess, made by putting other elements into another crystal's structure, and relaxing or resizing it with learned potentials"}, "values": {"filled_shells": {"Hf 5d": {"electrons_per_atom": 2.9, "centre_eV": -2.57, "lower_mark_eV": -6.1, "upper_mark_eV": -0.4}, "Ni 3d": {"electrons_per_atom": 8.8, "centre_eV": -2.3, "lower_mark_eV": -3.3, "upper_mark_eV": -1.3}, "Al 3p": {"electrons_per_atom": 2.5, "centre_eV": -3.22, "lower_mark_eV": -7.0, "upper_mark_eV": -0.8}, "N 2p": {"electrons_per_atom": 4.0, "centre_eV": -5.37, "lower_mark_eV": -6.8, "upper_mark_eV": -3.6}}, "states_at_the_fermi_level_per_eV_per_atom": 0.23, "mean_states_per_eV_per_atom_in_ranges_from_the_fermi_level": {"−1.5 to 0 eV": 0.56, "−0.3 to 0 eV": 0.35, "0 to 0.3 eV": 0.31, "0 to 1.5 eV": 0.43}, "shares_at_the_fermi_level_percent": {"Hf 5d": 74, "Al 3p": 9, "Ni 3d": 9, "N 2p": 2, "the rest": 6}, "states_at_the_fermi_level_per_eV_per_atom_of_its_element": {"Hf 5d": 0.39, "Ni 3d": 0.15, "Al 3p": 0.075, "N 2p": 0.031}}, "ground_state": {"method": "r²SCAN", "program": "our DFT code", "energy_above_hull_meV_per_atom": 0, "magnetic_order": "none"}, "notes_on_the_results": {"notes": ["Within 1.5 eV of the Fermi level the density of states, per eV and atom and averaged over about 0.1 eV, is highest (0.95) at the lower end of that range. Within 1.5 eV of the Fermi level it is lowest (0.21) at +1.40 eV."]}, "run_times": {"this_property": ["Our DFT code, r²SCAN single point with density of states (28 atoms, 5×5×5 k-mesh, 10×10×10 k-mesh for the density of states): 41 s on 16 vCPUs (Intel Xeon)."]}}